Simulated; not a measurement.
{"material": "amorphous Si₃₈Al₃₃La₂₉ oxynitride with 8% N", "family": "silicate, aluminate and oxynitride glasses", "design": {"Al": 33, "Mg": 0, "Sr": 0, "La": 29, "Y": 0, "Sc": 0, "Ta": 0, "Ti": 0, "nitrogen": 8}, "nominal_atomic_percent": {"Si": 14.48, "Al": 12.57, "La": 11.05, "O": 56.95, "N": 4.95}, "method": "One small cell of this glass, which a learned potential quenched from the melt. r²SCAN in the DFT code relaxed the atoms without spin, in a cell whose volume the potential had set, and HSE06 was run on the result. A gap lies between a cell's highest filled and lowest empty levels at Γ, so tail and defect states count. The formation energy is from the elements' crystals and O₂ and N₂ molecules, with no correction. The quench is many orders of magnitude faster than any real melt's, and the glass has no hydrogen or pores, so a deposited film may be denser or lighter. This composition may crystallise, unmix or lose nitrogen when it is really melted.", "check_against_measurements": "None of these values has been checked against measurements.", "atoms_in_the_cell": {"Al": 10, "La": 8, "N": 4, "O": 45, "Si": 12}, "shows_crystalline_order": false, "formation_energy_ev_per_atom": -3.05, "r2scan_gap_ev": 3.057, "hse06_gap_ev": 4.418, "relaxation": {"converged": true, "steps": 8, "energy_change_ev": -0.096, "largest_force_left_ev_per_angstrom": 0.026}, "structure_from_the_learned_potential": {"cubic_cell_side_angstrom": 10.275, "positions_angstrom": {"Al": [[0.209, 0.992, 9.554], [4.614, 2.065, 9.467], [1.912, 3.157, 10.162], [2.878, 0.27, 0.983], [1.808, 8.744, 3.006], [4.354, 10.212, 3.941], [7.489, 1.404, 3.186], [6.805, 9.398, 7.887], [9.981, 5.97, 8.334], [7.748, 6.703, 5.895]], "La": [[3.686, 4.741, 7.379], [2.977, 6.583, 0.546], [4.608, 2.791, 2.615], [0.506, 6.432, 5.121], [9.463, 5.307, 1.166], [7.548, 3.778, 7.624], [2.854, 8.898, 7.985], [6.819, 9.042, 1.471]], "N": [[2.95, 10.098, 2.748], [3.991, 7.059, 6.247], [3.826, 0.885, 5.506], [9.641, 2.756, 6.507]], "O": [[7.509, 1.275, 1.4], [1.383, 4.578, 0.757], [6.352, 2.502, 9.524], [9.377, 10.181, 5.738], [3.501, 3.436, 9.442], [8.856, 1.742, 9.423], [1.058, 7.789, 1.631], [2.549, 7.366, 3.945], [9.023, 6.121, 6.892], [3.162, 6.571, 8.711], [8.686, 7.666, 4.773], [4.161, 0.948, 8.18], [5.88, 5.709, 7.723], [8.541, 9.006, 7.882], [9.283, 4.905, 3.571], [5.267, 7.318, 1.479], [7.234, 5.147, 5.225], [4.807, 6.009, 3.821], [0.625, 8.155, 6.738], [0.832, 2.746, 8.82], [8.954, 1.803, 4.032], [6.65, 7.876, 6.474], [5.306, 2.896, 6.866], [4.947, 8.589, 4.157], [2.944, 3.112, 4.12], [4.681, 4.836, 1.501], [1.122, 1.266, 4.95], [6.339, 0.44, 6.796], [8.927, 4.902, 9.272], [7.072, 5.637, 2.55], [5.31, 8.403, 8.367], [1.61, 1.466, 0.426], [10.085, 9.777, 0.215], [0.348, 8.889, 3.906], [8.763, 7.639, 1.086], [2.175, 2.883, 6.592], [5.775, 0.825, 3.33], [2.845, 9.135, 10.194], [0.291, 7.159, 9.532], [6.876, 10.175, 9.588], [6.97, 3.215, 3.355], [0.607, 0.146, 7.995], [4.303, 1.324, 0.738], [0.949, 4.95, 7.413], [8.069, 9.815, 3.354]], "Si": [[4.956, 1.292, 6.755], [7.682, 4.625, 3.759], [5.475, 5.966, 2.326], [7.44, 1.373, 10.062], [0.726, 3.292, 7.305], [5.37, 7.192, 7.256], [2.551, 1.997, 5.212], [9.925, 9.378, 7.203], [9.85, 1.603, 5.309], [9.126, 9.164, 4.345], [4.096, 7.295, 4.58], [10.18, 8.22, 0.493]]}}, "structure_relaxed_by_dft": {"cubic_cell_side_angstrom": 10.275, "positions_angstrom": {"Al": [[0.199, 0.988, 9.555], [4.604, 2.076, 9.481], [1.905, 3.155, 10.145], [2.895, 0.268, 0.976], [1.823, 8.748, 2.992], [4.362, 10.201, 3.958], [7.47, 1.411, 3.186], [6.799, 9.401, 7.893], [9.973, 5.96, 8.327], [7.753, 6.705, 5.876]], "La": [[3.67, 4.74, 7.341], [2.994, 6.578, 0.533], [4.559, 2.811, 2.667], [0.521, 6.47, 5.113], [9.489, 5.276, 1.142], [7.508, 3.774, 7.621], [2.874, 8.934, 7.988], [6.819, 9.017, 1.477]], "N": [[2.97, 10.104, 2.74], [4.006, 7.051, 6.241], [3.818, 0.871, 5.525], [9.638, 2.77, 6.482]], "O": [[7.492, 1.261, 1.399], [1.393, 4.562, 0.771], [6.355, 2.476, 9.507], [9.394, 10.198, 5.715], [3.486, 3.449, 9.414], [8.839, 1.719, 9.425], [1.078, 7.784, 1.616], [2.554, 7.375, 3.953], [9.022, 6.117, 6.878], [3.113, 6.566, 8.704], [8.696, 7.668, 4.762], [4.169, 0.931, 8.207], [5.872, 5.698, 7.734], [8.543, 9.022, 7.863], [9.299, 4.904, 3.571], [5.271, 7.318, 1.485], [7.223, 5.156, 5.215], [4.801, 6.006, 3.804], [0.629, 8.178, 6.74], [0.769, 2.776, 8.843], [8.966, 1.816, 3.997], [6.647, 7.867, 6.451], [5.288, 2.895, 6.872], [4.963, 8.585, 4.157], [2.962, 3.175, 4.236], [4.719, 4.815, 1.504], [1.124, 1.312, 4.895], [6.326, 0.439, 6.807], [8.918, 4.878, 9.239], [7.091, 5.666, 2.559], [5.324, 8.382, 8.363], [1.619, 1.457, 0.4], [10.102, 9.755, 0.197], [0.348, 8.865, 3.889], [8.768, 7.64, 1.105], [2.168, 2.829, 6.662], [5.761, 0.854, 3.362], [2.874, 9.122, 10.195], [0.268, 7.116, 9.559], [6.871, 10.146, 9.607], [6.974, 3.236, 3.352], [0.614, 0.15, 7.993], [4.287, 1.365, 0.762], [0.957, 4.951, 7.404], [8.049, 9.82, 3.369]], "Si": [[4.943, 1.288, 6.781], [7.698, 4.639, 3.754], [5.492, 5.96, 2.319], [7.426, 1.347, 10.065], [0.712, 3.289, 7.315], [5.39, 7.183, 7.245], [2.549, 2.002, 5.256], [9.926, 9.4, 7.194], [9.855, 1.628, 5.277], [9.128, 9.172, 4.333], [4.112, 7.291, 4.578], [10.181, 8.207, 0.496]]}}, "run_times": ["a learned potential's quench at 7 K/ps in LAMMPS, 4 melts to a run, 4 runs (399 atoms): 3,609 to 4,575 s each on 4 vCPUs (AMD EPYC).", "a learned potential's quench of 6 small cells in LAMMPS (79 atoms): 279 s on 4 vCPUs (AMD EPYC).", "r²SCAN relaxation, 6 runs (79 to 81 atoms): 36 to 123 s each on 16 vCPUs (AMD EPYC, Intel Xeon).", "r²SCAN single point, 6 runs (79 to 81 atoms): 11 to 24 s each on 16 vCPUs (Intel Xeon).", "HSE06 single point, 6 runs (79 to 81 atoms): 19 to 34 s each on 16 vCPUs (Intel Xeon)."]}